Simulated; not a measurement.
{"material": "R-3c LaAlO₃(01-12) on Fm-3m PbTe(100)", "family": "junctions of semiconductors and insulators", "design": {"substrate": "PbTe", "film": "LaAlO3", "fit": 1}, "method": "One abrupt interface between two stoichiometric slabs in vacuum, at 0 K, with the film strained to the substrate. Indices are on the axes of each space group's standard setting. Each crystal was relaxed beforehand in r²SCAN+rVV10 in VASP. The learned potential PET-MAD ranked its faces and endings, and with D3 chose the arrangement, and but for magnetic metals and some other magnets set the film's thinning and inner displacements and each slab's far face, which DFT holds as they are. r²SCAN+rVV10 in our DFT code (PAW, 480 eV, dipole correction) relaxed up to 6 Å on each side of the interface, and the same atoms of each slab alone, for up to three pairs of endings. The values are those of the pair with the highest work of separation less the cost of its two cuts, which is the potential's less what the bare slabs gain in DFT. A further search with PET-MAD and D3 then tried LaAlO₃(01-12) with another cut, which needs a doubled cell. Its best pair of endings was relaxed in the same way, with its next if that was within 0.5 J/m², unless the potential put them over 1.5 J/m² behind the first search's best. They're ranked against single points of the first search's leading pair on that build, whose relaxed bare substrate they use where they share it. In that ranking the cuts' costs are from the bare slabs' DFT energies, with the potential's allowance for one face of a slab having relaxed more than the other. Any lead of under 0.4 J/m² then counts as a tie. Band edges are those of the unstrained bulk crystals in HSE06, plus any spin–orbit shift, lined up by the atoms' potentials in each slab's middle, and followed to the interface along any field there. The spin–orbit shifts of PbTe are HSE06's own, on that build. They're how far the whole zone's edges move, against the mean potential, when the coupling is turned on. The spin–orbit shifts of LaAlO₃ are from r²SCAN in VASP. For LaAlO₃, VASP's first run ended with a residual of over 0.02 in its density, so the shifts are a second's, which left the kinetic energy's density unmixed.", "check_against_measurements": {"summary": "The valence offsets were compared with published measurements on 103 pairs, whatever face was measured, and the conduction offsets on 40, many of them derived from measured gaps. They were 0.91 and 0.93 eV off (root mean square). Half of the valence offsets were within 0.38 eV, but 19 missed by over 1 eV, and the worst by 3.9 eV. Sorted afterwards, those with a face that is said to be made neutral by a partly filled plane, or with a warning of a field, did no better than predicting no change, and those with a gap of over 6 eV were about 1.2 eV off. The work and the dipole are unchecked. About a fifth of the library was added after this comparison: most of its magnets, ordered alloys and semimetals, every crystal of over 24 atoms, and those with Pr, Nd or a noble gas.", "properties": {"valence offset": {"bar": "missed, with a mean error in a change of 0.92 eV, against a bar of 0.35 and 1.76 for predicting no change", "least_change_taken_as_resolved": "0.95 eV"}, "conduction offset": {"bar": "missed, with a mean error in a change of 0.70 eV, against a bar of 0.35 and 1.42 for predicting no change", "least_change_taken_as_resolved": "0.95 eV"}}}, "known_limit": "Our DFT code often warns that a k-mesh, which is shifted off Γ, lacks the crystal's symmetry. For 107 bulk crystals with that warning, the HSE06 gaps were within 0.1 eV of VASP's. Its effect on the slabs is untested.", "warnings": ["Nothing tests how far the two crystals would react in time, or whether this interface could be grown. Other faces, endings or oxygen contents can give very different values."], "caution": "Some of these results are doubtful; see the notes after them.", "substrate": {"formula": "PbTe", "space_group": "Fm-3m", "lattice_lengths_A": [6.508, 6.508, 6.508], "face": "(100)", "cells_in_the_ending": 1, "outer_planes_before_relaxing": "PbTe, PbTe at 3.3 Å", "on_the_relaxed_bare_face": "each element's outermost atom lies at a depth of 0.0 Å for Te and 0.2 Å for Pb", "hse06_gap_eV": 0.2, "r2scan_rvv10_gap_without_spin_orbit_coupling_eV": 1.03, "spin_orbit_coupling_included": true, "bare_ionisation_energy_eV": 4.72, "bare_electron_affinity_eV": 4.51}, "film": {"formula": "LaAlO3", "space_group": "R-3c", "lattice_lengths_A": [5.35, 5.35, 13.066], "face": "(01-12)", "cells_in_the_ending": 2, "outer_planes_before_relaxing": "La₂O₂, Al₄O₈ at 1.9 Å", "on_the_relaxed_bare_face": "each element's outermost atom lies at a depth of 0.0 Å for O, 0.3 Å for La and 1.9 Å for Al", "note": "The lattice lengths are the unstrained crystal's, and the bare levels the strained film's.", "hse06_gap_eV": 5.29, "r2scan_rvv10_gap_without_spin_orbit_coupling_eV": 4.34, "spin_orbit_coupling_included": true, "bare_ionisation_energy_eV": 4.79, "bare_electron_affinity_eV": -0.5}, "fit": "4 cells of LaAlO₃(01-12) on 5 of PbTe(100), with [2-1-10] along [01-3], in 105.9 Å² and 270 atoms; the film is strained by −3.6% and −3.8% in the plane and +3.4% along its normal", "values": {"valence_offset_eV": -1.59, "conduction_offset_eV": 3.5, "work_of_separation_J_per_m2": 0.52, "shortest_distance_across_A": 2.39, "interface_dipole_eV": -1.52, "alignment": "straddling (type I), with the lower conduction edge in PbTe and the higher valence edge in PbTe"}, "standard_errors": {}, "definitions": {"valence_offset_eV": "The film's valence edge less the substrate's.", "conduction_offset_eV": "The film's conduction edge less the substrate's.", "work_of_separation_J_per_m2": "The energy to part the interface into two relaxed slabs, with the film still strained.", "shortest_distance_across_A": "The shortest distance between an atom of the substrate and one of the film.", "interface_dipole_eV": "How far joining raises the film's levels against the substrate's, from where a common vacuum level puts them."}, "search": ["the learned potential PET-MAD, with D3's dispersion, relaxed 32 placings in its first search and 32 more in its further one, and has a work of separation of 0.58 J/m² for the reported placing", "PbTe ends, before relaxing and in one cell of its face, in PbTe, PbTe at 3.3 Å", "LaAlO₃(01-12) is made neutral by a partly filled outer plane, and ends, before relaxing and in 2 cells of its face, in La₂O₂, Al₄O₈ at 1.9 Å"], "other_endings": null, "bonding": "shortest distance across 2.39 Å (O–Pb, the film's atom first); contacts within 1.17 times their covalent radii and 0.7 Å of both atoms' shortest: O–Pb 1.9 per nm² at 2.39–2.40 Å, La–Te 5.7 per nm² at 3.29–4.01 Å, La–Pb 1.9 per nm² at 4.12 Å", "structure": {"cell_A": [[4.602, 9.203, 0.0], [-9.203, 4.602, 0.0], [0.0, 0.0, 56.0]], "symbols": "Pb Te Pb Te Pb Te Pb Te Pb Te Pb Te Pb Te Pb Te Pb Te Pb Te Pb Te Pb Te Pb Te Pb Te Pb Te Pb Te Pb Te Pb Te Pb Te Pb Te Pb Te Pb Te Pb Te Pb Te Pb Te Pb Te Pb Te Pb Te Pb Te Pb Te Pb Te Pb Te Pb Te Pb Te Pb Te La La O O O O O O Al Al Al Al O O O O La La O O La La O O O O O O Al Al Al Al O O O O La La O O La La O O O O O O Al Al Al Al O O O O La La O O La La O O O O O O Al Al Al Al O O O O La La O O La La O O O O O O Al Al Al Al O O O O La La O O La La O O O O O O Al Al Al Al O O O O La La O O La La O O O O O O Al Al Al Al O O O O La La O O La La O O O O O O Al Al Al Al O O O O La La O O La La O O O O O O Al Al Al Al O O O O La La O O La La O O O O O O Al Al Al Al O O O O La La O O", "substrate_atoms": 70, "positions_from_the_learned_potential_A": [[-4.61, 4.61, 7.2], [-2.31, 6.9, 7.05], [-2.3, 6.9, 10.18], [-4.6, 4.6, 10.28], [-4.6, 4.6, 13.57], [-2.3, 6.9, 13.57], [-2.3, 6.9, 16.82], [-4.6, 4.6, 16.82], [-4.6, 4.6, 20.08], [-2.3, 6.9, 20.08], [-2.32, 6.86, 23.47], [-4.61, 4.6, 23.33], [-4.76, 4.82, 26.66], [-2.32, 6.86, 26.79], [-4.61, 9.21, 7.2], [-2.31, 11.51, 7.05], [-2.3, 11.5, 10.18], [-4.6, 9.2, 10.28], [-4.6, 9.2, 13.57], [-2.3, 11.5, 13.57], [-2.3, 11.5, 16.82], [-4.6, 9.2, 16.82], [-4.6, 9.2, 20.08], [-2.3, 11.5, 20.08], [-2.29, 11.55, 23.23], [-4.6, 9.2, 23.51], [-4.6, 9.21, 26.59], [-2.28, 11.42, 26.37], [-0.01, 0.01, 7.2], [-6.91, 6.9, 7.05], [-6.9, 6.9, 10.18], [-4.6, 13.8, 10.28], [0.0, 0.0, 13.57], [-6.9, 6.9, 13.57], [-6.9, 6.9, 16.82], [0.0, 0.0, 16.82], [0.0, 0.0, 20.08], [-6.9, 6.9, 20.08], [-6.9, 6.86, 23.23], [-4.6, 13.79, 23.33], [-4.45, 13.6, 26.63], [-6.93, 6.98, 26.38], [-0.01, 4.61, 7.2], [2.3, 6.9, 7.05], [2.3, 6.9, 10.18], [-0.0, 4.6, 10.28], [0.0, 4.6, 13.57], [2.3, 6.9, 13.57], [2.3, 6.9, 16.82], [0.0, 4.6, 16.82], [0.0, 4.6, 20.08], [2.3, 6.9, 20.08], [2.32, 6.94, 23.47], [0.0, 4.62, 23.45], [-0.07, 4.57, 26.54], [2.31, 6.94, 26.79], [-0.01, 9.21, 7.2], [-2.31, 2.3, 7.05], [-2.3, 2.3, 10.18], [-0.0, 9.2, 10.28], [0.0, 9.2, 13.57], [-2.3, 2.3, 13.57], [-2.3, 2.3, 16.82], [0.0, 9.2, 16.82], [0.0, 9.2, 20.08], [-2.3, 2.3, 20.08], [-2.3, 2.3, 23.35], [-0.01, 9.17, 23.44], [0.07, 9.23, 26.53], [-2.3, 2.29, 26.43], [0.52, 5.2, 48.71], [-2.93, 4.05, 48.71], [-0.49, 3.15, 48.95], [-1.9, 6.09, 48.95], [-2.46, 8.07, 47.04], [-0.0, 6.96, 47.08], [-4.65, 3.41, 47.08], [-2.42, 2.4, 47.04], [1.7, 7.54, 46.75], [-1.73, 6.41, 47.01], [-0.65, 2.82, 47.01], [0.51, 10.9, 46.75], [-1.12, 4.64, 46.88], [-3.47, 5.7, 46.87], [1.17, 9.24, 46.72], [-1.18, 10.3, 46.72], [-0.62, 8.64, 44.98], [0.52, 5.16, 44.98], [-1.71, 6.42, 45.0], [1.63, 7.37, 44.92], [-2.9, 4.07, 44.98], [2.84, 9.8, 44.99], [0.6, 11.06, 44.92], [-0.65, 2.8, 45.0], [0.95, 9.16, 43.08], [-1.24, 10.53, 43.08], [-1.35, 4.55, 43.08], [-3.54, 5.93, 43.08], [0.54, 10.94, 43.02], [1.7, 7.49, 43.02], [-1.76, 6.34, 43.02], [-0.61, 2.88, 43.02], [-2.17, 8.12, 42.95], [0.02, 6.75, 42.95], [-4.47, 3.52, 42.95], [-2.28, 2.14, 42.95], [2.85, 9.79, 41.06], [-0.61, 8.62, 41.06], [1.74, 7.56, 41.06], [0.51, 10.86, 41.06], [0.55, 5.19, 41.06], [-2.91, 4.02, 41.06], [-0.56, 2.96, 41.06], [-1.79, 6.26, 41.06], [-4.79, 3.4, 39.18], [-2.38, 2.47, 39.18], [-2.49, 8.0, 39.18], [-0.08, 7.07, 39.18], [-0.6, 2.88, 39.11], [0.55, 10.93, 39.11], [1.7, 7.48, 39.11], [-1.75, 6.33, 39.11], [1.29, 9.26, 39.04], [-1.12, 10.19, 39.04], [-1.01, 4.66, 39.04], [-3.42, 5.59, 39.04], [-2.89, 4.04, 37.16], [2.85, 9.77, 37.16], [0.6, 11.01, 37.16], [-0.63, 2.8, 37.16], [-0.59, 8.64, 37.16], [0.55, 5.17, 37.16], [-1.7, 6.41, 37.16], [1.67, 7.4, 37.16], [-1.33, 4.55, 35.27], [-3.52, 5.92, 35.27], [0.97, 9.15, 35.27], [-1.22, 10.52, 35.27], [-1.73, 6.33, 35.2], [-0.59, 2.88, 35.2], [0.56, 10.92, 35.19], [1.71, 7.47, 35.2], [-4.45, 3.51, 35.13], [-2.26, 2.13, 35.15], [-2.14, 8.11, 35.16], [0.05, 6.72, 35.16], [0.57, 5.17, 33.22], [-2.89, 3.99, 33.23], [-0.55, 2.95, 33.24], [-1.79, 6.22, 33.31], [2.89, 9.8, 33.23], [-0.58, 8.63, 33.22], [1.77, 7.58, 33.31], [0.53, 10.85, 33.24], [-2.35, 8.04, 31.52], [-0.02, 6.94, 31.5], [-4.64, 3.45, 31.37], [-2.32, 2.34, 31.37], [-2.91, 9.73, 31.47], [-1.71, 6.37, 31.46], [-5.14, 5.25, 31.21], [0.53, 10.86, 31.25], [-1.16, 4.64, 31.21], [-3.38, 5.68, 31.17], [1.24, 9.18, 31.23], [-1.2, 10.33, 31.23], [-2.82, 4.0, 29.52], [-1.7, 12.01, 29.53], [0.66, 11.13, 29.35], [-5.22, 4.88, 29.16], [-4.08, 7.5, 48.71], [-7.53, 6.35, 48.71], [-5.09, 5.45, 48.95], [-6.5, 8.39, 48.95], [2.14, 5.77, 47.04], [-4.6, 9.26, 47.08], [-0.05, 1.11, 47.08], [-7.02, 4.71, 47.04], [-2.9, 9.84, 46.75], [-6.33, 8.71, 47.01], [-5.25, 5.12, 47.01], [-4.09, 13.2, 46.75], [-5.72, 6.94, 46.88], [1.14, 3.4, 46.87], [-3.43, 11.54, 46.72], [3.43, 8.0, 46.72], [-5.22, 10.94, 44.98], [-4.08, 7.46, 44.98], [-6.32, 8.72, 45.0], [-2.97, 9.67, 44.92], [-7.5, 6.38, 44.98], [-1.76, 12.1, 44.99], [-4.01, 13.36, 44.92], [-5.25, 5.1, 45.0], [-3.65, 11.46, 43.08], [3.37, 8.23, 43.08], [-5.95, 6.86, 43.08], [1.06, 3.63, 43.08], [-4.06, 13.24, 43.02], [-2.91, 9.79, 43.02], [-6.36, 8.64, 43.02], [-5.21, 5.19, 43.02], [2.44, 5.82, 42.95], [-4.58, 9.05, 42.95], [0.14, 1.21, 42.95], [-6.88, 4.44, 42.95], [-1.75, 12.1, 41.06], [-5.21, 10.93, 41.06], [-2.86, 9.86, 41.06], [-4.09, 13.16, 41.06], [-4.05, 7.49, 41.06], [-7.51, 6.32, 41.06], [-5.16, 5.26, 41.06], [-6.39, 8.56, 41.06], [-0.19, 1.1, 39.18], [-6.98, 4.77, 39.18], [2.11, 5.7, 39.18], [-4.68, 9.37, 39.18], [-5.2, 5.18, 39.11], [-4.05, 13.23, 39.11], [-2.9, 9.78, 39.11], [-6.35, 8.63, 39.11], [-3.31, 11.56, 39.04], [3.48, 7.89, 39.04], [-5.61, 6.96, 39.04], [1.18, 3.29, 39.04], [-7.49, 6.34, 37.16], [-1.75, 12.07, 37.16], [-4.01, 13.31, 37.16], [-5.23, 5.1, 37.16], [-5.19, 10.94, 37.16], [-4.05, 7.47, 37.16], [-6.31, 8.71, 37.16], [-2.93, 9.7, 37.16], [-5.93, 6.85, 35.27], [1.08, 3.62, 35.27], [-3.63, 11.45, 35.27], [3.38, 8.22, 35.27], [-6.34, 8.63, 35.21], [-5.19, 5.18, 35.2], [-4.04, 13.22, 35.2], [-2.89, 9.78, 35.21], [0.16, 1.2, 35.14], [-6.86, 4.43, 35.14], [2.47, 5.81, 35.16], [-4.55, 9.02, 35.17], [-4.03, 7.48, 33.24], [-7.5, 6.29, 33.24], [-5.16, 5.27, 33.21], [-6.36, 8.51, 33.31], [-1.71, 12.11, 33.23], [-5.18, 10.93, 33.22], [-2.85, 9.89, 33.31], [-4.06, 13.14, 33.22], [2.25, 5.72, 31.51], [-4.62, 9.25, 31.47], [-0.05, 1.12, 31.37], [-6.92, 4.64, 31.27], [1.7, 7.42, 31.46], [-6.3, 8.66, 31.47], [-0.54, 2.94, 31.25], [-4.08, 13.16, 31.2], [-5.76, 6.94, 31.13], [1.22, 3.38, 31.27], [-3.37, 11.49, 31.17], [3.4, 8.02, 31.15], [-7.5, 6.38, 29.53], [2.83, 9.79, 29.52], [-8.58, 4.31, 29.17], [-0.65, 2.67, 29.35]], "relaxed_positions_A": [[-4.61, 4.61, 7.2], [-2.31, 6.9, 7.05], [-2.3, 6.9, 10.18], [-4.6, 4.6, 10.28], [-4.6, 4.6, 13.57], [-2.3, 6.9, 13.57], [-2.3, 6.9, 16.82], [-4.6, 4.6, 16.82], [-4.6, 4.6, 20.08], [-2.3, 6.9, 20.08], [-2.32, 6.85, 23.5], [-4.6, 4.6, 23.3], [-4.79, 4.82, 26.74], [-2.32, 6.87, 26.81], [-4.61, 9.21, 7.2], [-2.31, 11.51, 7.05], [-2.3, 11.5, 10.18], [-4.6, 9.2, 10.28], [-4.6, 9.2, 13.57], [-2.3, 11.5, 13.57], [-2.3, 11.5, 16.82], [-4.6, 9.2, 16.82], [-4.6, 9.2, 20.08], [-2.3, 11.5, 20.08], [-2.3, 11.56, 23.24], [-4.6, 9.2, 23.39], [-4.6, 9.2, 26.47], [-2.26, 11.39, 26.39], [-0.01, 0.01, 7.2], [-6.91, 6.9, 7.05], [-6.9, 6.9, 10.18], [-4.6, 13.8, 10.28], [0.0, 0.0, 13.57], [-6.9, 6.9, 13.57], [-6.9, 6.9, 16.82], [0.0, 0.0, 16.82], [0.0, 0.0, 20.08], [-6.9, 6.9, 20.08], [-6.9, 6.84, 23.24], [-4.59, 13.8, 23.3], [-4.41, 13.58, 26.74], [-6.94, 7.01, 26.39], [-0.01, 4.61, 7.2], [2.3, 6.9, 7.05], [2.3, 6.9, 10.18], [-0.0, 4.6, 10.28], [0.0, 4.6, 13.57], [2.3, 6.9, 13.57], [2.3, 6.9, 16.82], [0.0, 4.6, 16.82], [0.0, 4.6, 20.08], [2.3, 6.9, 20.08], [2.33, 6.95, 23.5], [0.01, 4.62, 23.42], [-0.09, 4.57, 26.52], [2.32, 6.93, 26.8], [-0.01, 9.21, 7.2], [-2.31, 2.3, 7.05], [-2.3, 2.3, 10.18], [-0.0, 9.2, 10.28], [0.0, 9.2, 13.57], [-2.3, 2.3, 13.57], [-2.3, 2.3, 16.82], [0.0, 9.2, 16.82], [0.0, 9.2, 20.08], [-2.3, 2.3, 20.08], [-2.3, 2.3, 23.37], [-0.0, 9.18, 23.42], [0.09, 9.24, 26.52], [-2.3, 2.3, 26.44], [0.52, 5.2, 48.77], [-2.93, 4.05, 48.77], [-0.49, 3.15, 49.01], [-1.9, 6.09, 49.01], [-2.46, 8.08, 47.1], [-0.0, 6.96, 47.14], [-4.66, 3.41, 47.14], [-2.42, 2.41, 47.11], [1.7, 7.54, 46.82], [-1.73, 6.41, 47.08], [-0.65, 2.82, 47.08], [0.51, 10.9, 46.82], [-1.12, 4.64, 46.94], [-3.47, 5.7, 46.94], [1.17, 9.24, 46.79], [-1.18, 10.31, 46.79], [-0.62, 8.64, 45.05], [0.52, 5.16, 45.05], [-1.72, 6.42, 45.07], [1.63, 7.37, 44.99], [-2.9, 4.08, 45.05], [2.84, 9.8, 45.05], [0.59, 11.06, 44.99], [-0.65, 2.8, 45.07], [0.95, 9.16, 43.15], [-1.24, 10.53, 43.15], [-1.35, 4.56, 43.15], [-3.54, 5.93, 43.15], [0.54, 10.94, 43.08], [1.69, 7.49, 43.08], [-1.76, 6.34, 43.08], [-0.61, 2.89, 43.08], [-2.17, 8.12, 43.02], [0.02, 6.75, 43.02], [-4.47, 3.52, 43.02], [-2.28, 2.15, 43.02], [2.85, 9.8, 41.13], [-0.61, 8.63, 41.13], [1.74, 7.56, 41.13], [0.51, 10.86, 41.13], [0.55, 5.19, 41.13], [-2.91, 4.02, 41.13], [-0.56, 2.96, 41.13], [-1.79, 6.26, 41.13], [-4.79, 3.4, 39.24], [-2.38, 2.47, 39.24], [-2.49, 8.0, 39.24], [-0.08, 7.08, 39.24], [-0.6, 2.88, 39.18], [0.55, 10.93, 39.18], [1.7, 7.48, 39.18], [-1.75, 6.33, 39.18], [1.29, 9.26, 39.11], [-1.12, 10.19, 39.11], [-1.01, 4.66, 39.11], [-3.42, 5.59, 39.11], [-2.89, 4.04, 37.22], [2.85, 9.77, 37.22], [0.59, 11.01, 37.22], [-0.63, 2.8, 37.22], [-0.59, 8.64, 37.22], [0.55, 5.17, 37.22], [-1.71, 6.41, 37.22], [1.67, 7.4, 37.22], [-1.33, 4.55, 35.34], [-3.52, 5.92, 35.34], [0.97, 9.15, 35.34], [-1.22, 10.52, 35.34], [-1.73, 6.33, 35.27], [-0.59, 2.88, 35.27], [0.56, 10.92, 35.27], [1.71, 7.48, 35.27], [-4.45, 3.51, 35.17], [-2.26, 2.14, 35.19], [-2.14, 8.11, 35.2], [0.05, 6.72, 35.2], [0.57, 5.17, 33.28], [-2.88, 3.99, 33.29], [-0.54, 2.95, 33.28], [-1.8, 6.21, 33.35], [2.88, 9.8, 33.3], [-0.57, 8.63, 33.28], [1.78, 7.58, 33.35], [0.52, 10.85, 33.28], [-2.35, 8.04, 31.57], [-0.01, 6.94, 31.54], [-4.65, 3.46, 31.39], [-2.32, 2.34, 31.41], [-2.91, 9.73, 31.53], [-1.71, 6.38, 31.51], [-5.13, 5.25, 31.29], [0.53, 10.86, 31.28], [-1.16, 4.65, 31.25], [-3.38, 5.69, 31.2], [1.24, 9.18, 31.27], [-1.21, 10.33, 31.27], [-2.81, 4.01, 29.57], [-1.7, 12.01, 29.57], [0.66, 11.12, 29.39], [-5.21, 4.86, 29.1], [-4.08, 7.5, 48.77], [-7.53, 6.36, 48.77], [-5.09, 5.45, 49.01], [-6.5, 8.39, 49.01], [2.14, 5.77, 47.1], [-4.6, 9.26, 47.14], [-0.05, 1.11, 47.14], [-7.02, 4.71, 47.11], [-2.9, 9.84, 46.82], [-6.33, 8.72, 47.08], [-5.25, 5.12, 47.08], [-4.1, 13.2, 46.82], [-5.72, 6.94, 46.94], [1.13, 3.4, 46.94], [-3.44, 11.54, 46.79], [3.43, 8.0, 46.79], [-5.22, 10.94, 45.05], [-4.09, 7.46, 45.05], [-6.32, 8.72, 45.07], [-2.98, 9.67, 44.99], [-7.5, 6.38, 45.05], [-1.77, 12.1, 45.05], [-4.01, 13.36, 44.99], [-5.25, 5.1, 45.07], [-3.65, 11.46, 43.15], [3.36, 8.23, 43.15], [-5.95, 6.86, 43.15], [1.06, 3.63, 43.15], [-4.06, 13.24, 43.08], [-2.91, 9.79, 43.08], [-6.36, 8.64, 43.08], [-5.21, 5.19, 43.08], [2.43, 5.82, 43.02], [-4.58, 9.05, 43.02], [0.13, 1.22, 43.02], [-6.88, 4.45, 43.02], [-1.75, 12.1, 41.13], [-5.21, 10.93, 41.13], [-2.87, 9.86, 41.13], [-4.09, 13.16, 41.13], [-4.05, 7.5, 41.13], [-7.51, 6.33, 41.13], [-5.17, 5.26, 41.13], [-6.39, 8.56, 41.13], [-0.19, 1.1, 39.24], [-6.98, 4.77, 39.24], [2.11, 5.7, 39.24], [-4.68, 9.38, 39.24], [-5.2, 5.18, 39.18], [-4.05, 13.24, 39.18], [-2.9, 9.78, 39.18], [-6.35, 8.63, 39.18], [-3.31, 11.57, 39.11], [3.48, 7.89, 39.11], [-5.61, 6.96, 39.11], [1.18, 3.29, 39.11], [-7.49, 6.34, 37.22], [-1.75, 12.07, 37.22], [-4.01, 13.31, 37.22], [-5.23, 5.1, 37.22], [-5.19, 10.94, 37.22], [-4.05, 7.47, 37.22], [-6.31, 8.71, 37.22], [-2.93, 9.71, 37.22], [-5.93, 6.85, 35.34], [1.08, 3.62, 35.34], [-3.63, 11.45, 35.34], [3.38, 8.22, 35.34], [-6.34, 8.63, 35.28], [-5.19, 5.19, 35.27], [-4.04, 13.22, 35.27], [-2.89, 9.78, 35.28], [0.16, 1.2, 35.18], [-6.86, 4.44, 35.18], [2.47, 5.81, 35.2], [-4.55, 9.03, 35.21], [-4.02, 7.48, 33.3], [-7.5, 6.3, 33.31], [-5.17, 5.28, 33.25], [-6.38, 8.5, 33.36], [-1.7, 12.09, 33.31], [-5.19, 10.92, 33.3], [-2.84, 9.91, 33.36], [-4.06, 13.13, 33.25], [2.26, 5.73, 31.56], [-4.62, 9.24, 31.56], [-0.04, 1.11, 31.39], [-6.92, 4.63, 31.26], [1.7, 7.42, 31.51], [-6.3, 8.67, 31.52], [-0.54, 2.94, 31.28], [-4.08, 13.15, 31.29], [-5.76, 6.95, 31.15], [1.22, 3.38, 31.3], [-3.38, 11.48, 31.19], [3.4, 8.02, 31.18], [-7.5, 6.38, 29.57], [2.82, 9.78, 29.57], [-8.59, 4.33, 29.1], [-0.65, 2.67, 29.39]], "largest_force_eV_per_A": 0.059}, "notes_on_the_results": {"warnings": ["Spin–orbit coupling may close or invert PbTe's gap, so its edges may be out by a few tenths of an eV.", "In the slab of LaAlO₃, the elements' potentials have shifted from the bulk's by amounts that differ by 0.28 eV, and their mean places its edges.", "LaAlO₃'s bare levels, and so the dipole, are those of its partly filled plane, and may be far from a real surface's. So may the line-up, where the crystals hardly bond.", "The comparison with measurements was made on an earlier build than this pair's runs, and wasn't repeated on theirs.", "The comparison with measurements had no search of the whole zone, and took every spin–orbit shift from r²SCAN, so it doesn't test how the edges of PbTe and LaAlO₃ are found here."], "why_null": "Values of other_endings that aren't known to be sound are left out."}, "run_times": ["structure search with the learned potential PET-MAD and D3 (270 atoms): 1,118 s on 16 vCPUs (AMD EPYC).", "r²SCAN+rVV10 potentials and edges of a bulk crystal in our DFT code, 2 runs (2 to 10 atoms): 8 to 9 s each on 16 vCPUs (Intel Xeon).", "HSE06 band edges of a bulk crystal in our DFT code, 2 runs (2 to 10 atoms): 6 to 7 s each on 16 vCPUs (AMD EPYC).", "r²SCAN+rVV10 relaxation of a slab in our DFT code, 3 runs (70 to 270 atoms): 26 to 645 s each on 16 vCPUs (AMD EPYC).", "r²SCAN+rVV10 single point of a slab in our DFT code, 3 runs (70 to 270 atoms): 19 to 457 s each on 16 vCPUs (AMD EPYC, Intel Xeon).", "structure search with the learned potential PET-MAD and D3 (270 atoms): 890 s on 16 vCPUs (AMD EPYC).", "r²SCAN+rVV10 single point of a slab in our DFT code, 2 runs (270 atoms): 456 to 575 s each on 16 vCPUs (AMD EPYC).", "r²SCAN+rVV10 single point of a slab in our DFT code, 3 runs (70 to 200 atoms): 32 to 719 s each on 8 vCPUs (AMD EPYC, Intel Xeon).", "potentials and band edges of a bulk crystal in our DFT code, in r²SCAN+rVV10, 2 runs (2 to 10 atoms): 7 to 8 s each on 16 vCPUs (AMD EPYC, Intel Xeon).", "r²SCAN+rVV10 relaxation of a slab in our DFT code (270 atoms): 749 s on 32 vCPUs (AMD EPYC).", "r²SCAN+rVV10 relaxation of a slab in our DFT code (200 atoms): 134 s on 16 vCPUs (AMD EPYC).", "energies of bare slabs, with their faces cut and relaxed, in the learned potential PET-MAD with D3 (200 atoms): 75 s on 4 vCPUs (Intel Xeon).", "HSE06 band edges of PbTe, at listed points and over the zone, in our DFT code (2 atoms): 8 s on 16 vCPUs (AMD EPYC).", "HSE06 band edges of PbTe over the zone, without and with spin–orbit coupling, each started from r²SCAN, in our DFT code (2 atoms): 23 s on 16 vCPUs (Intel Xeon).", "HSE06 band edges of LaAlO₃, at listed points and over the zone, in our DFT code (10 atoms): 15 s on 16 vCPUs (AMD EPYC)."]}